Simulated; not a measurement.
{"reaction": "WCl5 + HOSiH2OSiH2OH → W(OSiH2OSiH2OH)Cl4 + HCl", "site": "HOSiH2OSiH2OH stands for a pair of neighbouring silanols. The surface is silica.", "what": "Exchange. It was sought as a relay, in which the first OH binds to the molecule's centre and gives its H to the second OH, which gives its own to the ligand.", "about": "In area-selective deposition, unwanted growth often starts at a few sites or flaws of the surface that should stay bare. This is one first reaction at such a site, of a precursor, a fragment of one, an inhibitor, a co-reactant or a by-product. The second reactant is a small molecule that stands for one site of a surface, and its other groups only cap the bonds that would go on into the solid. It's free in the gas, so it lacks the solid's stiffness, crowding and neighbouring sites, and a cap that bends round and binds can set a value or a trend. Each molecule is taken as a monomer, though some dimerise, as many of Al's do. The entropies and rates are those of two free molecules, so they don't give a chance of sticking to a surface. The reaction was listed by rule, so the same pair may react faster in another way, and its molecules may never have been made. A complex may be held by a cap, and needn't be the lowest. Formulas show which atoms were joined at the start, and no multiple bonds.", "method": {"program": "PySCF 2.15.1, in Gaussian basis sets with density fitting. Elements beyond Kr have scalar-relativistic core potentials, and lighter ones no relativity.", "search": "The learned potential OrbMol-v2 searched each molecule's shapes, conformers and spins. It sought the path from random guesses with the bonds half made, and by drawing the free molecules together, and followed each saddle down on both sides. Isomers of one complex are taken to interconvert freely.", "structures": "The lowest few forms of each molecule and the lowest path's saddles were relaxed in ωB97X-D3(BJ), in def2-TZVP with def2-SVP on C and H. So were that path's intermediates, and the reactants' complex and the deepest one where the potential binds them by over 34 kJ/mol, in one whole spin. That functional also gave the harmonic vibrations (by finite differences), the dipoles, the Mayer bond orders and the Hirshfeld charges, whose free atoms are spherical, spin-restricted Hartree–Fock ones.", "energies": "Single points on those structures in def2-TZVPD, with no counterpoise correction. ωB97M-V is the main method, and each molecule has the spin that is lowest in it. Open shells are unrestricted, and so is a singlet saddle, pair's complex or molecule with a partly filled d shell, where ωB97X-D3(BJ) finds that lower. Those states were tested for stability only in that functional, from which the others start. The d⁰ molecules of Cr, Ru and Os were tested too, unless a doubt says otherwise, but are taken as open shells only where all four functionals prefer that by 8 kJ/mol or more, since exact exchange favours it. Other singlet molecules are restricted and untested. r²SCAN has no exact exchange, and usually puts barriers too low. Spin–orbit coupling is left out, but for the levels of free O, OH and halogen atoms, which are from separate first-order PBE0 runs in our DFT code.", "thermal_terms": "Ideal gases at 1 bar, of rigid rotors with unscaled harmonic vibrations, each in one conformer. The entropy of modes under about 100 cm⁻¹ is damped by Grimme's formula. All the methods share these terms.", "rates": "Transition-state theory from the free reactants over each saddle, with Eckart's tunnelling. That is in series with their meeting, as hard spheres 5 Å across, and with the products' parting, by detailed balance with such a meeting (or for a single product, with its falling apart at kT/h). They're forward rates, in the limit of high pressure, with any complex in a steady state. An error of 10 kJ/mol changes one eightfold at 300 °C. The shared entropies' error can be tenfold too, and isn't in the spread."}, "known_errors": ["Against measurements on small molecules, ωB97M-V missed three of our five marks. Its reaction enthalpies are off by 7 kJ/mol on average (8%) in 27 cases with no transition metal, which passed, and by 20 (24%) in 14 with one, which missed. Its 16 rates of abstraction are off threefold on average, which passed. Its 12 other rates are off twentyfold, and their changes between like cases by 106%, which missed. The worst are its only two of transition metals: Ti(NMe2)4 with NH3 is ten million times too slow, for no known reason, and Fe(CO)4 with H2, which changes spin, 20,000 times too fast. Its 20 activation energies are off by 7 kJ/mol (42%), which missed. In that order CCSD(T), which lacks that Ti case, is off by 6%, 16%, elevenfold, eightfold and 21%. Four more cases have no calculated rate. Nearly all the rates are of silanes and germanes, and none is of Mo, W, Ru, Rh or Ir, nor of an exchange between centres, a silylation, an addition to an oxo or a transfer of O.", "In 47 random cases with a rate, most of them small, a separate search from other random starts gave one over ten times higher in 1 (2%), by 300,000 times, and over ten times lower in 2.", "DFT refines only the potential's lowest saddle for a stage, unless that fails. ", "No site's model was checked against a measurement on a surface. So a small difference between two sites may be chance."], "molecules": {"WCl5": {"spin": "doublet", "reacting_bonds": ["W–Cl 2.30 Å, order 1.10"], "charges_e": ["W +0.51"], "dipole_D": 0.77, "symmetry_number": 6}, "HOSiH2OSiH2OH": {"spin": "singlet", "reacting_bonds": ["H–O 0.97 Å, order 0.93", "H–O 0.96 Å, order 0.94"], "dipole_D": 2.44, "symmetry_number": 1}, "W(OSiH2OSiH2OH)Cl4": {"spin": "doublet", "reacting_bonds": ["W–O 1.84 Å, order 1.15", "H–O 0.97 Å, order 0.89"], "charges_e": ["W +0.56"], "dipole_D": 5.11, "symmetry_number": 1}, "HCl": {"spin": "singlet", "reacting_bonds": ["H–Cl 1.28 Å, order 0.99"], "dipole_D": 1.26, "symmetry_number": 1}}, "reaction_enthalpy_at_298_K_kJ_mol": {"ωB97M-V": -91.0, "PW6B95-D3(BJ)": -84.2, "PBE0-D3(BJ)": -75.8, "r²SCAN-D4": -77.3, "range": "15.2 kJ/mol, 19% of their mean size", "signs": "agree"}, "of_which_zero_point_kJ_mol": -5.2, "reaction_entropy_at_298_K_J_mol_K": -61.4, "ωB97M-V_reaction_free_energy_at_1_bar_kJ_mol": {"100 °C": -68.6, "200 °C": -63.5, "300 °C": -58.5, "400 °C": -53.8}, "paths": [{"whole_spin": "doublet", "tries": 240, "path": "The lowest found. A lower one may exist.", "stages": [{"saddle_between": "the reactants' complex and the products' complex, by descents in DFT", "imaginary_mode_cm-1": "105i", "enthalpy_over_the_free_reactants_at_298_K_kJ_mol": {"ωB97M-V": -45.1, "PW6B95-D3(BJ)": -39.3, "PBE0-D3(BJ)": -42.9, "r²SCAN-D4": -41.1, "range": "5.8 kJ/mol, 14% of their mean size", "signs": "agree"}, "of_which_zero_point_kJ_mol": 5.0, "entropy_at_298_K_J_mol_K": -219.3, "parting": ["W–Cl 2.46 Å, order 0.69", "H–O 1.69 Å, order 0.10", "H–O 1.04 Å, order 0.73"], "forming": ["W–O 1.95 Å, order 0.81", "H–Cl 1.85 Å, order 0.27", "H–O 1.01 Å, order 0.83"], "charge_on_the_first_reactants_atoms_e": -0.28, "spin_on_them": 0.99, "structure_Å": "W 0.00 0.00 0.00; Cl 0.05 -2.15 -0.66; Cl 1.46 -0.55 1.80; Cl 1.75 0.61 -1.35; Cl -1.53 0.72 -1.55; Cl -1.88 -0.63 1.46; O 0.00 1.75 0.85; H -1.06 1.88 2.17; Si 1.30 2.61 1.42; H 2.61 2.09 1.03; H 1.09 4.02 1.02; O 1.14 2.56 3.08; Si 0.15 1.80 4.09; H -0.30 2.70 5.16; H 0.54 0.46 4.55; O -1.29 1.56 3.09; H -1.56 0.60 2.81"}], "lowest_complexes_found": [{"what": "the reactants' complex", "enthalpy_over_the_free_reactants_at_298_K_kJ_mol": {"ωB97M-V": -85.9, "PW6B95-D3(BJ)": -83.1, "PBE0-D3(BJ)": -83.4, "r²SCAN-D4": -81.2, "range": "4.7 kJ/mol, 6% of their mean size", "signs": "agree"}, "entropy_at_298_K_J_mol_K": -182.2, "parting": ["W–Cl 2.32 Å, order 1.03", "H–O 0.99 Å, order 0.83", "H–O 0.96 Å, order 0.94"], "forming": ["W–O 2.15 Å, order 0.42", "H–Cl 3.75 Å, order 0.00", "H–O 1.74 Å, order 0.07"], "charge_on_the_first_reactants_atoms_e": -0.22, "spin_on_them": 0.98}]}], "rates": {"°C": [100, 200, 300, 400], "log10_rate_constant_cm3_per_molecule_and_s": {"ωB97M-V": [-11.5, -12.6, -13.3, -13.7], "PW6B95-D3(BJ)": [-12.3, -13.3, -13.8, -14.2], "PBE0-D3(BJ)": [-11.8, -12.9, -13.5, -13.9], "r²SCAN-D4": [-12.1, -13.1, -13.7, -14.1], "range": [0.8, 0.7, 0.5, 0.5]}, "ωB97M-V_log10_chance_per_collision": [-1.9, -3.0, -3.8, -4.3], "ωB97M-V_limited_at_300_°C_by": "a saddle", "ωB97M-V_tunnelling_factor_at_the_highest_saddle": [1.0, 1.0, 1.0, 1.0]}, "doubts": ["Only paths on which the neighbouring OH passes the proton on were sought here, and the direct one may be lower.", "An open 5d shell has strong spin–orbit coupling, which is left out, and can move these energies by tens of kJ/mol.", "Some of these results are doubtful; see the notes after them."], "notes_on_the_results": {"doubts": ["In the product the new group has bent back and binds the metal again (W–O 2.24 Å, order 0.34), which lowers its enthalpy and entropy. A surface may not allow that, unless it's by a neighbouring group of the site itself.", "Its highest saddle lies below the free reactants in electronic energy, where transition-state theory overstates the rate. No barrier was sought on the way into the complex before it."]}, "run_times": ["search over shapes, conformers and spins, with the learned potential OrbMol-v2, 4 runs (2 to 15 atoms): 10 to 69 s each on 4 vCPUs (AMD EPYC, Intel Xeon).", "ωB97X-D3(BJ) relaxations and vibrations, and single points in four functionals, in PySCF, 2 runs (6 to 15 atoms): 1,793 to 5,421 s each on 16 vCPUs (AMD EPYC).", "ωB97X-D3(BJ) relaxations and vibrations, and single points in four functionals, in PySCF (11 atoms): 267 s on 8 vCPUs (AMD EPYC).", "ωB97X-D3(BJ) relaxations and vibrations, and single points in four functionals, in PySCF (2 atoms): 8 s on 4 vCPUs (AMD EPYC).", "search for a reaction's path, with the learned potential OrbMol-v2, 2 runs (17 atoms): 523 to 1,506 s each on 16 vCPUs (AMD EPYC).", "ωB97X-D3(BJ) saddle search and vibrations, and single points in four functionals, in PySCF (17 atoms): 15,033 s on 16 vCPUs (AMD EPYC).", "ωB97X-D3(BJ) relaxation of a complex, its vibrations, and single points in four functionals, in PySCF (17 atoms): 8,315 s on 16 vCPUs (AMD EPYC)."]}